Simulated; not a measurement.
{"film": "amorphous In–Zn oxide (In:Zn = 2:1)", "defect": "an added N₂ molecule", "series": "N₂ molecules in amorphous In–Zn oxide (In:Zn = 2:1), from site to site", "method": "Plane-wave PAW DFT in our DFT code, at the one k-point (¼, ¼, ¼) and at the film's own fixed lattice. r²SCAN found the structures, with the middle of a smooth cutoff at 330 eV in the searches and then at 540 eV. HSE06, DD-PBE0 and HISS are single points at those structures, at 510 eV. DD-PBE0 has 1/ε∞ = 0.246 of exact exchange, by the film's calculated ε∞, and HISS is a double range-separated hybrid. An even number of electrons was relaxed without spin, and then tested for a lower magnetic state in r²SCAN, but not in the hybrids. \"HSE06, relaxed\" is no single point, but has each structure converged again in HSE06. At each charge DFT relaxed starting structures about the site. Where a first round of those gave a form of the wanted sort, with an even number of electrons, a learned potential proposed more. The lowest form of that sort was taken, which needn't be the lowest in the cell. Where hops were searched, it then settled, step by step, into any lower minimum that it reaches with its charge kept, either over less than 0.2 eV or, if that minimum is no hop away, by a way no higher than its lowest hop. The film wasn't annealed about it. Only whole, neutral N₂ was searched. The first starts lay within about 3.5 Å of the chosen O, and were followed wherever they relaxed to. No dispersion correction was added, which would lower a molecule's energy in the film. Its turning and rattling are treated as harmonic vibrations, which is crude in a wide void. A formation energy counts from the free molecule at rest. The edges are from a 2×2×2 mesh through Γ. Electrons that spread over more than a quarter of the atoms are the band's, and give no value. Atoms' charges and spins, lengths and harmonic wavenumbers are r²SCAN's, the last with all but the defect's own atoms held. A free energy adds the ideal gases, those atoms' modes and an O₂'s spin states, less the chosen O's three modes for each O of the film that those atoms include or replace, and no other change in the film's vibrations or edges. To see whether the glass itself had relaxed, each of r²SCAN's forms was undone and relaxed, which can miss a gain. A form one hop away wasn't, and may include one. It's the end of a hop that was recorded, and others may end lower. In, Ga and Zn count as bonded to O, F or N within 2.65, 2.35 and 2.5 Å, and to Cl within 0.35 more. Two anions are bonded within 2.1 Å, or 2.3 with Cl. A metal's count of O leaves out an added O₂. Its bond to O is broken or made if it passes that length by 0.15 Å on both sides. Coordinates are in Å from the middle of the defect's anions, or from the O that has most of a lone hole, as are a form's distances to the chosen site and to other forms. The film's change leaves out any atom that is added or taken out, with its bonds.", "film's_making": "The film is modelled by 8 cubic, periodic and stoichiometric cells of 168 atoms, with no surface and no hydrogen of their own. A learned potential cooled each from a melt, at 30 K/ps from 1,900 to 700 K, at no pressure. Most compositions were cooled more slowly, but those like this one then tend to crystallise. r²SCAN relaxed the cells to zero pressure, though a cube keeps a shear stress of about 1 GPa, and aged them: it put a vacancy (neutral, and +2) or a proton at each O, or a hydride beside each metal atom, relaxed, undid that and relaxed again, and kept any form that was over 0.04 eV lower with no O–O or metal–metal bond. A wider search can still find lower ones. A sputtered or ALD film isn't made so, and its structure may differ.", "known_errors": "At 30 sites of ten such defects in three compositions, r²SCAN's search was repeated with up to twice the starts and other random shakes. Of their 55 forms, 51 kept their energy within 0.05 eV. The other four differed by 0.3 to 0.5 eV (20 to 35% of r²SCAN's mean gap), two each way, so a search can miss a lower form. In cells four times as large, relaxed again in r²SCAN at the lower cutoff and with no new search, 55 formation energies moved by 0.13 eV, and 39 levels by 0.12 (root mean squares; both about 9% of that gap). Those of charged added O, of two holes and of two trapped electrons moved by up to 0.5. At the same structures, 16 r²SCAN levels differed in VASP by 0.04 eV, and 47 formation energies by 0.08 (root mean squares; 3 and 6% of that gap).", "lab_check": "No energy or level of this defect in an amorphous film was compared with a measurement, so those and their trends with composition are unchecked.", "cell": {"atoms": "In48 Zn24 O96", "side_Å": 13.0, "film's_density_g/cm³": 6.48}, "site": "cell 2, site 106, an O that was chosen beside its cell's widest void", "cell's_gap_eV": {"r²SCAN": 0.71, "HSE06": 1.81, "DD-PBE0": 2.46, "HISS": 2.69, "HSE06, relaxed": 1.94}, "charges": [{"charge": "0", "starting_structures": "36", "it_is": "an N₂ molecule", "bonds": ["N–N at 1.095 Å"], "its_anions": [{"atom": "N", "its_metals_(and_how_many_O_each_has)": "none", "Bader_charge_e": -0.05}, {"atom": "N", "its_metals_(and_how_many_O_each_has)": "none", "Bader_charge_e": -0.05}], "from_the_chosen_site_Å": 4.02, "film's_change": {"furthest_move": "O by 1.29 Å", "move_over_0.5_Å": "2 O, 2 Zn and 1 In", "bonds_broken": "1 In–O and 3 Zn–O", "bonds_made": "1 In–O and 3 Zn–O"}, "atoms_within_3.5_Å_xyz": "N 0.41 -0.27 0.24; N -0.41 0.27 -0.24; O -0.85 -1.26 -2.21; O 0.17 1.67 2.09; In -1.73 -1.07 2.09; O -1.12 -2.61 0.70; O 2.20 -0.30 -1.99; Zn -0.23 2.95 0.75; O 1.63 2.63 -0.04; Zn 2.98 -1.03 -0.35; In 2.17 1.61 1.66; In -1.42 0.82 -2.72; In 1.95 1.92 -1.90; O -0.03 2.42 -2.41", "its_own_atoms'_wavenumbers_cm⁻¹": [2364, 220, 183, 172, 158, 96], "formation_energy_eV": {"r²SCAN": 1.18, "HSE06": 1.43, "DD-PBE0": 1.42, "HISS": 1.12, "HSE06, relaxed": 1.51}, "to_add_for_a_free_energy_eV": {"against": "1 bar of N₂"}}], "notes": ["HSE06's relaxation of the perfect film moved an atom by 0.8 Å, so its formation energies may include a change of the film's own."], "note_on_the_runs": "A run of rough relaxations has up to four, with the time of all and the steps of the longest.", "run_times": ["rough r²SCAN relaxations of a search, in our DFT code, 12 runs (168 to 170 atoms): 47 to 1,314 s each on 4 vCPUs (AMD EPYC, Intel Xeon).", "relaxations with a learned potential, and not DFT (170 atoms): 10 s on one shared H100.", "r²SCAN relaxation and single point, in our DFT code, 3 runs (168 to 170 atoms): 164 to 680 s each on 8 vCPUs (AMD EPYC, Intel Xeon).", "single points in HSE06, DD-PBE0, HISS, with the search for lower states, in our DFT code (170 atoms): 40 s on one H100.", "HSE06 relaxation and single point, in our DFT code (170 atoms): 25 s on one H100.", "r²SCAN force constants by finite differences, in our DFT code, 2 runs (168 to 170 atoms): 218 to 556 s each on 8 vCPUs (AMD EPYC).", "the molecule N₂ in each method, with its modes, in our DFT code (2 atoms): 221 s on 8 vCPUs (AMD EPYC 9755).", "single points in HSE06, DD-PBE0, HISS, with the search for lower states, in our DFT code (168 atoms): 50 s on one H200.", "HSE06 relaxation and single point, in our DFT code (168 atoms): 26 s on one H200.", "single points in r²SCAN, HSE06, DD-PBE0, HISS, with the search for lower states, in our DFT code (168 atoms): 145 s on one H200.", "single points in HSE06, with the search for lower states, in our DFT code (168 atoms): 40 s on one H200."]}